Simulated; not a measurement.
{"material": "amorphous Si₅₅Y₂₃Sr₂₂ oxynitride with 35% N", "family": "silicate, aluminate and oxynitride glasses", "design": {"Al": 0, "Mg": 0, "Sr": 22, "La": 0, "Y": 23, "Sc": 0, "Ta": 0, "Ti": 0, "nitrogen": 35}, "nominal_atomic_percent": {"Si": 22.75, "Y": 9.52, "Sr": 9.1, "O": 38.11, "N": 20.52}, "method": "One small cell of this glass, which a learned potential quenched from the melt. r²SCAN in the DFT code relaxed the atoms without spin, in a cell whose volume the potential had set, and HSE06 was run on the result. A gap lies between a cell's highest filled and lowest empty levels at Γ, so tail and defect states count. The formation energy is from the elements' crystals and O₂ and N₂ molecules, with no correction. The quench is many orders of magnitude faster than any real melt's, and the glass has no hydrogen or pores, so a deposited film may be denser or lighter. This composition may crystallise, unmix or lose nitrogen when it is really melted.", "check_against_measurements": "None of these values has been checked against measurements.", "atoms_in_the_cell": {"N": 16, "O": 29, "Si": 17, "Sr": 7, "Y": 8}, "shows_crystalline_order": false, "formation_energy_ev_per_atom": -2.523, "r2scan_gap_ev": 3.509, "hse06_gap_ev": 4.375, "relaxation": {"converged": true, "steps": 7, "energy_change_ev": -0.105, "largest_force_left_ev_per_angstrom": 0.036}, "structure_from_the_learned_potential": {"cubic_cell_side_angstrom": 10.254, "positions_angstrom": {"N": [[3.989, 0.574, 8.103], [3.833, 3.008, 9.703], [8.691, 1.767, 4.39], [5.86, 1.427, 3.351], [7.838, 9.847, 2.636], [3.947, 2.32, 5.264], [10.066, 6.468, 2.532], [0.706, 5.446, 9.085], [8.123, 4.89, 0.835], [3.455, 7.431, 7.886], [1.07, 0.989, 4.989], [4.69, 5.415, 9.561], [5.553, 3.804, 1.58], [1.126, 8.71, 3.608], [1.338, 8.12, 0.315], [5.523, 1.106, 0.435]], "O": [[9.096, 7.236, 0.007], [10.231, 2.729, 9.232], [8.85, 4.326, 7.569], [6.113, 3.569, 8.148], [6.007, 7.696, 8.448], [2.622, 9.378, 6.045], [0.293, 1.062, 2.378], [3.664, 4.142, 7.21], [6.671, 9.996, 6.199], [8.519, 1.332, 7.798], [7.733, 2.443, 1.977], [4.462, 8.033, 0.214], [3.397, 10.198, 3.752], [9.314, 0.377, 10.083], [7.318, 4.818, 3.426], [3.707, 2.092, 2.43], [5.657, 4.53, 5.453], [8.777, 7.965, 4.412], [2.864, 4.581, 1.424], [0.795, 0.542, 7.982], [6.132, 7.925, 4.149], [2.815, 0.468, 0.227], [0.495, 7.803, 8.017], [1.062, 3.771, 6.99], [0.618, 6.386, 5.066], [3.555, 6.82, 2.837], [7.545, 7.342, 2.037], [0.627, 3.381, 3.558], [3.219, 5.065, 4.89]], "Si": [[8.771, 6.325, 1.441], [0.06, 4.132, 8.249], [4.108, 1.199, 9.684], [0.039, 7.429, 3.932], [4.167, 3.965, 5.614], [0.423, 7.084, 9.531], [7.25, 4.071, 2.013], [4.207, 4.335, 0.601], [9.789, 1.161, 8.748], [7.485, 8.363, 3.391], [5.279, 2.057, 1.811], [0.11, 1.81, 3.83], [4.205, 1.407, 3.875], [7.601, 1.215, 3.188], [4.626, 3.994, 8.527], [1.953, 9.836, 4.627], [4.567, 7.119, 9.103]], "Sr": [[7.56, 2.542, 9.748], [1.575, 2.529, 0.987], [6.67, 2.103, 6.214], [6.725, 9.136, 0.188], [9.092, 9.916, 6.077], [7.445, 5.795, 8.722], [9.151, 4.408, 5.056]], "Y": [[2.27, 1.814, 6.78], [5.33, 5.958, 3.74], [1.859, 5.348, 3.162], [4.893, 9.103, 6.748], [2.22, 9.221, 8.694], [10.011, 9.421, 1.542], [3.023, 8.581, 1.785], [1.877, 6.113, 6.998]]}}, "structure_relaxed_by_dft": {"cubic_cell_side_angstrom": 10.254, "positions_angstrom": {"N": [[4.034, 0.551, 8.117], [3.814, 2.981, 9.695], [8.707, 1.777, 4.399], [5.874, 1.456, 3.37], [7.851, 9.874, 2.63], [3.971, 2.321, 5.266], [10.052, 6.49, 2.524], [0.671, 5.469, 9.042], [8.094, 4.915, 0.819], [3.439, 7.399, 7.892], [1.091, 0.994, 4.995], [4.68, 5.396, 9.558], [5.547, 3.777, 1.556], [1.139, 8.728, 3.599], [1.341, 8.112, 0.305], [5.503, 1.075, 0.453]], "O": [[9.088, 7.254, 0.007], [10.178, 2.752, 9.249], [8.851, 4.32, 7.515], [6.102, 3.555, 8.156], [6.009, 7.671, 8.452], [2.591, 9.392, 6.087], [0.294, 1.066, 2.395], [3.673, 4.12, 7.194], [6.681, 10.01, 6.182], [8.493, 1.304, 7.83], [7.745, 2.456, 1.982], [4.464, 8.037, 0.193], [3.437, 10.183, 3.807], [9.335, 0.382, 10.09], [7.295, 4.819, 3.41], [3.701, 2.06, 2.433], [5.685, 4.529, 5.463], [8.783, 7.983, 4.404], [2.841, 4.55, 1.412], [0.805, 0.589, 7.988], [6.142, 7.949, 4.157], [2.8, 0.445, 0.228], [0.453, 7.827, 8.025], [1.071, 3.737, 7.019], [0.628, 6.4, 5.05], [3.572, 6.79, 2.8], [7.534, 7.359, 2.05], [0.635, 3.387, 3.573], [3.258, 5.066, 4.868]], "Si": [[8.755, 6.35, 1.436], [0.044, 4.126, 8.238], [4.091, 1.18, 9.694], [0.048, 7.446, 3.915], [4.194, 3.967, 5.608], [0.406, 7.094, 9.527], [7.234, 4.078, 1.995], [4.186, 4.313, 0.591], [9.79, 1.182, 8.76], [7.491, 8.396, 3.389], [5.278, 2.042, 1.824], [0.123, 1.818, 3.849], [4.21, 1.41, 3.881], [7.615, 1.236, 3.196], [4.609, 3.975, 8.53], [1.968, 9.834, 4.646], [4.562, 7.103, 9.095]], "Sr": [[7.508, 2.505, 9.762], [1.548, 2.518, 0.981], [6.701, 2.097, 6.215], [6.719, 9.137, 0.17], [9.111, 9.901, 6.119], [7.442, 5.761, 8.708], [9.125, 4.458, 5.012]], "Y": [[2.304, 1.8, 6.79], [5.345, 5.984, 3.761], [1.879, 5.342, 3.156], [4.905, 9.12, 6.753], [2.221, 9.218, 8.679], [10.045, 9.426, 1.545], [3.043, 8.569, 1.76], [1.856, 6.125, 7.013]]}}, "run_times": ["a learned potential's quench at 7 K/ps in LAMMPS, 4 melts to a run, 4 runs (399 to 401 atoms): 4,186 to 4,285 s each on 4 vCPUs (AMD EPYC).", "a learned potential's quench of 6 small cells in LAMMPS (80 atoms): 208 s on 4 vCPUs (AMD EPYC).", "r²SCAN relaxation, 6 runs (77 to 82 atoms): 27 to 45 s each on 16 vCPUs (AMD EPYC, Intel Xeon).", "r²SCAN single point, 6 runs (77 to 82 atoms): 6 to 14 s each on 16 vCPUs (AMD EPYC, Intel Xeon).", "HSE06 single point, 6 runs (77 to 82 atoms): 18 to 24 s each on 16 vCPUs (AMD EPYC, Intel Xeon)."]}